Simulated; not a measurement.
{"series": "Pairs of a vacancy of O with a defect on a site of Hf in polar Hf0.5Zr0.5O2 with its cations ordered, at the charge 0", "what_changes": "the partner", "about": "These values are gathered from the members' own records, and the series may have further members that aren't given here. A pair of members is compared in the methods that have both. The methods disagree on it if two put it in opposite orders, each by more than any stated margin, and it's otherwise too close to tell if one is within that margin. Signs are counted likewise. A percentage is null where the mean size is within the margin. Agreement between methods doesn't show that they're right.", "quantities": [{"quantity": "the relaxation volume, in Å³", "methods_and_checks": ["Plane-wave PAW DFT, from supercells' stresses, with each method on its own lattice. Against measurements, and as a share of their mean size, HSE06 missed the volumes of 12 dopants in Si, Ge, GaAs and diamond by 20% on average, the pressure shifts of 16 levels in Si, Ge, GaAs and InP by 19%, and the traceless dipoles of 6 defects in Si and diamond by 26%, with every clear sign right. Most of those levels' shifts are largely the band's own. No other host was checked, and so no oxide or nitride."], "members": [{"member": "Al on a site of Hf", "HSE06": -7.1, "DD-r²SCAN": -7.2, "r²SCAN": -7.1}, {"member": "La on a site of Hf", "HSE06": 9.1, "DD-r²SCAN": 9.2, "r²SCAN": 9.3}, {"member": "Mg on a site of Hf", "HSE06": 0.3, "DD-r²SCAN": 0.3, "r²SCAN": 0.4}, {"member": "Sc on a site of Hf", "HSE06": -0.6, "DD-r²SCAN": -0.4, "r²SCAN": -0.3}, {"member": "Si on a site of Hf", "HSE06": 5.1, "DD-r²SCAN": 5.0, "r²SCAN": 5.2}, {"member": "Sr on a site of Hf", "HSE06": 9.3, "DD-r²SCAN": 9.1, "r²SCAN": 9.3}, {"member": "Ta on a site of Hf", "HSE06": -3.9, "DD-r²SCAN": -3.5, "r²SCAN": -3.8}, {"member": "Y on a site of Hf", "HSE06": 4.4, "DD-r²SCAN": 4.6, "r²SCAN": 4.8}], "agreement": {"margin": 0.7, "all methods": {"on_each_member's_sign": {"agree": 6, "disagree": 0, "too_close_to_tell": 2}, "on_each_pair's_order": {"agree": 25, "disagree": 0, "too_close_to_tell": 3}}, "DD-r²SCAN against HSE06": {"on_each_member's_sign": {"agree": 6, "disagree": 0, "too_close_to_tell": 2}, "on_each_pair's_order": {"agree": 25, "disagree": 0, "too_close_to_tell": 3}, "mean_difference": 0.0625, "mean_absolute_difference_as_percent_of_the_mean_size": 3.3, "mean_absolute_difference_in_changes_between_members_as_percent_of_their_mean_size": 3.3}, "r²SCAN against HSE06": {"on_each_member's_sign": {"agree": 6, "disagree": 0, "too_close_to_tell": 2}, "on_each_pair's_order": {"agree": 25, "disagree": 0, "too_close_to_tell": 3}, "mean_difference": 0.15, "mean_absolute_difference_as_percent_of_the_mean_size": 3.0, "mean_absolute_difference_in_changes_between_members_as_percent_of_their_mean_size": 2.3}}}]}